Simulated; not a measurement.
{"material": "P6₃/mmc AgAlO₂(10-10) on P-4m2 Ga₂AsP(100) [zincblende (110)]", "family": "junctions of semiconductors and insulators", "design": {"substrate": "Ga2AsP", "film": "AgAlO2", "fit": 1}, "method": "One abrupt interface between two stoichiometric slabs in vacuum, at 0 K, with the film strained to the substrate. Indices are on the axes of each space group's standard setting. Each crystal was relaxed beforehand in r²SCAN+rVV10 in VASP. The learned potential PET-MAD ranked its faces and endings, and with D3 chose the arrangement, and but for magnetic metals and some other magnets set the film's thinning and inner displacements and each slab's far face, which DFT holds as they are. r²SCAN+rVV10 in our DFT code (PAW, 480 eV, dipole correction) relaxed up to 6 Å on each side of the interface, and the same atoms of each slab alone, for up to three pairs of endings. The values are those of the pair with the highest work of separation less the cost of its two cuts, which is the potential's less what the bare slabs gain in DFT. Band edges are those of the unstrained bulk crystals in HSE06, plus any spin–orbit shift from r²SCAN in VASP, lined up by the atoms' potentials in each slab's middle, and followed to the interface along any field there.", "check_against_measurements": {"summary": "The valence offsets were compared with published measurements on 103 pairs, whatever face was measured, and the conduction offsets on 40, many of them derived from measured gaps. They were 0.91 and 0.93 eV off (root mean square). Half of the valence offsets were within 0.38 eV, but 19 missed by over 1 eV, and the worst by 3.9 eV. Sorted afterwards, those with a face that is said to be made neutral by a partly filled plane, or with a warning of a field, did no better than predicting no change, and those with a gap of over 6 eV were about 1.2 eV off. The work and the dipole are unchecked. About a fifth of the library was added after this comparison: most of its magnets, ordered alloys and semimetals, every crystal of over 24 atoms, and those with Pr, Nd or a noble gas.", "properties": {"valence offset": {"bar": "missed, with a mean error in a change of 0.92 eV, against a bar of 0.35 and 1.76 for predicting no change", "least_change_taken_as_resolved": "0.95 eV"}, "conduction offset": {"bar": "missed, with a mean error in a change of 0.70 eV, against a bar of 0.35 and 1.42 for predicting no change", "least_change_taken_as_resolved": "0.95 eV"}}}, "warnings": ["Under this face, Ga₂AsP's ordered cell has planes with unlike shares of As and P, where a random alloy's are alike. So its bare levels and the values belong to this ordering and ending, and needn't be the alloy's.", "Ga₂AsP is a small ordered cell, which stands for a crystal whose mixed atoms are usually disordered. Its gap and band edges may differ from a random one's by a few tenths of an eV.", "Nothing tests how far the two crystals would react in time, or whether this interface could be grown. Other faces, endings or oxygen contents can give very different values."], "substrate": {"formula": "Ga2AsP", "space_group": "P-4m2", "lattice_lengths_A": [3.912, 3.912, 5.561], "face": "(100)", "cells_in_the_ending": 1, "outer_planes_before_relaxing": "GaP, GaAs at 2.0 Å", "on_the_relaxed_bare_face": "each element's outermost atom lies at a depth of 0.0 Å for P, 0.5 Å for Ga and 2.1 Å for As", "hse06_gap_eV": 1.76, "r2scan_rvv10_gap_without_spin_orbit_coupling_eV": 1.45, "spin_orbit_coupling_included": true, "bare_ionisation_energy_eV": 5.4, "bare_electron_affinity_eV": 3.64}, "film": {"formula": "AgAlO2", "space_group": "P6_3/mmc", "lattice_lengths_A": [2.869, 2.869, 12.224], "face": "(10-10)", "cells_in_the_ending": 1, "outer_planes_before_relaxing": "AgO₂, Al₂ at 0.8 Å, AgO₂ at 1.7 Å, AgO₂ at 2.5 Å", "on_the_relaxed_bare_face": "each element's outermost atom lies at a depth of 0.0 Å for Ag, 0.2 Å for O and 1.1 Å for Al", "note": "The lattice lengths are the unstrained crystal's, and the bare levels the strained film's.", "hse06_gap_eV": 2.88, "r2scan_rvv10_gap_without_spin_orbit_coupling_eV": 1.92, "spin_orbit_coupling_included": true, "bare_ionisation_energy_eV": 6.77, "bare_electron_affinity_eV": 3.89}, "fit": "2 cells of AgAlO₂(10-10) on 3 of Ga₂AsP(100), with [1-210] along [001], in 65.3 Å² and 200 atoms; the film is strained by −3.1% and −4.0% in the plane and +2.0% along its normal", "values": {"valence_offset_eV": -2.13, "conduction_offset_eV": -1.01, "work_of_separation_J_per_m2": 0.7, "shortest_distance_across_A": 2.01, "interface_dipole_eV": -0.76, "alignment": "staggered (type II), with the lower conduction edge in AgAlO₂ and the higher valence edge in Ga₂AsP"}, "standard_errors": {}, "definitions": {"valence_offset_eV": "The film's valence edge less the substrate's.", "conduction_offset_eV": "The film's conduction edge less the substrate's.", "work_of_separation_J_per_m2": "The energy to part the interface into two relaxed slabs, with the film still strained.", "shortest_distance_across_A": "The shortest distance between an atom of the substrate and one of the film.", "interface_dipole_eV": "How far joining raises the film's levels against the substrate's, from where a common vacuum level puts them."}, "search": ["the learned potential PET-MAD, with D3's dispersion, relaxed 32 placings of 2 pairs of endings, and has a work of separation of 0.71 J/m² for this one", "Ga₂AsP ends, before relaxing and in one cell of its face, in GaP, GaAs at 2.0 Å", "AgAlO₂ ends, before relaxing and in one cell of its face, in AgO₂, Al₂ at 0.8 Å, AgO₂ at 1.7 Å, AgO₂ at 2.5 Å", "Ga₂AsP's indices are on its ordered cell's axes, and its (100) is the (110) face of its parent zincblende"], "other_endings": ["in the same DFT with Ga₂AsP ending in GaAs, GaP at 2.0 Å, which ranks 0.18 J/m² behind: valence offset −2.03 eV, conduction offset −0.92 eV, dipole −0.65 eV and work of separation 0.52 J/m², with a bare ionisation energy of 5.39 eV for Ga₂AsP and O–Ga nearest across (its joined cell's furthest atom, of Ga, moved 0.66 Å)"], "bonding": "shortest distance across 2.01 Å (O–Ga, the film's atom first); contacts within 1.17 times their covalent radii and 0.7 Å of both atoms' shortest: O–Ga 3.1 per nm² at 2.01 Å, Ag–P 3.1 per nm² at 2.51–2.66 Å", "structure": {"cell_A": [[0.0, 5.561, 0.0], [-11.737, 0.0, 0.0], [0.0, 0.0, 57.6]], "symbols": "Ga As Ga P Ga As Ga P Ga As Ga P Ga As Ga P Ga As Ga P Ga As Ga P Ga As Ga P Ga As Ga P Ga As Ga P Ga As Ga P Ga As Ga P Ga As Ga P Ga As Ga P Ga As Ga P Ga As Ga P Ga As Ga P Ga As Ga P Ga As Ga P Ag O O Al Al Ag O O Ag O O Al Al Ag O O Ag O O Al Al Ag O O Ag O O Al Al Ag O O Ag O O Al Al Ag O O Ag O O Al Al Ag O O Ag O O Al Al Ag O O Ag O O Al Al Ag O O Ag O O Al Al Ag O O Ag O O Al Al Ag O O Ag O O Al Al Ag O O Ag O O Al Al Ag O O Ag O O Al Al Ag O O Ag O O Al Al Ag O O Ag O O Al Al Ag O O Ag O O Al Al Ag O O", "substrate_atoms": 72, "positions_from_the_learned_potential_A": [[-5.87, 4.55, 7.83], [-7.82, 0.17, 7.09], [-7.82, 1.43, 9.21], [-5.86, 2.78, 9.36], [-5.86, 4.15, 11.31], [-7.82, 0.04, 11.25], [-7.82, 1.44, 13.24], [-5.87, 2.78, 13.24], [-5.87, 4.12, 15.19], [-7.82, 0.0, 15.19], [-7.82, 1.44, 17.15], [-5.87, 2.78, 17.15], [-5.87, 4.12, 19.11], [-7.82, 0.0, 19.11], [-7.82, 1.44, 21.06], [-5.87, 2.78, 21.06], [-5.87, 4.12, 23.02], [-7.82, 0.0, 23.02], [-7.84, 1.42, 25.01], [-5.87, 2.78, 24.94], [-5.88, 4.18, 26.85], [-7.87, 5.55, 27.0], [-7.97, 1.67, 28.78], [-5.88, 2.74, 28.64], [-1.96, 4.55, 7.83], [-3.91, 0.17, 7.09], [-3.91, 1.43, 9.21], [-1.95, 2.78, 9.36], [-1.95, 4.15, 11.31], [-3.91, 0.04, 11.25], [-3.91, 1.44, 13.24], [-1.96, 2.78, 13.24], [-1.96, 4.12, 15.19], [-3.91, 0.0, 15.19], [-3.91, 1.44, 17.15], [-1.96, 2.78, 17.15], [-1.96, 4.12, 19.11], [-3.91, 0.0, 19.11], [-3.91, 1.44, 21.06], [-1.96, 2.78, 21.06], [-1.96, 4.12, 23.02], [-3.91, 0.0, 23.02], [-3.91, 1.42, 25.01], [-1.97, 2.78, 24.97], [-1.97, 4.1, 26.96], [-3.89, 5.55, 27.0], [-3.8, 1.67, 28.78], [-1.84, 2.91, 28.99], [-9.78, 4.55, 7.83], [-11.74, 0.17, 7.09], [-11.73, 1.43, 9.21], [-9.78, 2.78, 9.36], [-9.78, 4.15, 11.31], [-11.73, 0.04, 11.25], [0.0, 1.44, 13.24], [-9.78, 2.78, 13.24], [-9.78, 4.12, 15.19], [0.0, 0.0, 15.19], [0.0, 1.44, 17.15], [-9.78, 2.78, 17.15], [-9.78, 4.12, 19.11], [0.0, 0.0, 19.11], [0.0, 1.44, 21.06], [-9.78, 2.78, 21.06], [-9.78, 4.12, 23.02], [0.0, 0.0, 23.02], [-0.01, 1.46, 24.94], [-9.78, 2.78, 24.97], [-9.78, 4.1, 26.96], [-0.01, 5.5, 26.84], [-0.01, 1.7, 28.41], [-9.92, 2.92, 28.99], [-0.02, 2.83, 50.51], [-2.1, 2.83, 50.3], [-9.69, 2.84, 50.3], [-2.78, 4.23, 49.4], [-9.0, 4.23, 49.4], [-5.89, 0.05, 48.69], [-3.86, 0.05, 48.65], [-7.92, 0.06, 48.66], [-0.02, 4.22, 47.81], [-2.04, 4.22, 47.7], [-9.74, 4.23, 47.69], [-2.97, 2.83, 46.9], [-8.81, 2.84, 46.9], [-5.89, 4.22, 46.11], [-3.88, 4.23, 46.06], [-7.9, 4.23, 46.06], [-0.02, 2.83, 45.24], [-2.04, 2.84, 45.21], [-9.73, 2.84, 45.22], [-2.95, 4.23, 44.38], [-8.82, 4.23, 44.38], [-5.89, 0.05, 43.54], [-3.87, 0.05, 43.53], [-7.91, 0.06, 43.54], [-0.02, 4.21, 42.68], [-2.04, 4.23, 42.69], [-9.74, 4.23, 42.69], [-2.95, 2.84, 41.84], [-8.82, 2.84, 41.84], [-5.89, 4.22, 41.01], [-3.87, 4.22, 41.0], [-7.91, 4.23, 41.0], [-0.02, 2.82, 40.15], [-2.04, 2.84, 40.15], [-9.74, 2.84, 40.15], [-2.95, 4.23, 39.31], [-8.82, 4.23, 39.31], [-5.89, 0.05, 38.47], [-3.87, 0.05, 38.47], [-7.91, 0.06, 38.47], [-0.02, 4.21, 37.61], [-2.04, 4.23, 37.62], [-9.74, 4.23, 37.62], [-2.95, 2.84, 36.78], [-8.82, 2.84, 36.78], [-5.89, 4.22, 35.96], [-3.87, 4.22, 35.92], [-7.91, 4.23, 35.93], [-0.02, 2.83, 35.03], [-2.03, 2.83, 35.08], [-9.74, 2.84, 35.08], [-2.94, 4.22, 34.26], [-8.84, 4.22, 34.26], [-5.88, 0.03, 33.42], [-3.87, 0.06, 33.44], [-7.9, 0.07, 33.45], [-0.01, 4.22, 32.42], [-2.02, 4.23, 32.54], [-9.74, 4.23, 32.54], [-3.0, 2.86, 31.71], [-8.76, 2.86, 31.71], [-5.88, 4.26, 30.66], [-3.8, 4.25, 30.91], [-7.96, 4.25, 30.91], [-0.02, 0.05, 50.51], [-2.1, 0.05, 50.3], [-9.69, 0.06, 50.3], [-2.78, 1.44, 49.4], [-9.0, 1.45, 49.4], [-5.89, 2.83, 48.69], [-3.86, 2.83, 48.65], [-7.92, 2.84, 48.66], [-0.02, 1.44, 47.81], [-2.04, 1.44, 47.7], [-9.74, 1.45, 47.69], [-2.97, 0.05, 46.9], [-8.81, 0.06, 46.9], [-5.89, 1.44, 46.11], [-3.88, 1.44, 46.06], [-7.9, 1.45, 46.06], [-0.02, 0.05, 45.24], [-2.04, 0.05, 45.21], [-9.73, 0.06, 45.22], [-2.95, 1.45, 44.38], [-8.82, 1.45, 44.38], [-5.89, 2.83, 43.54], [-3.87, 2.83, 43.53], [-7.91, 2.84, 43.54], [-0.02, 1.43, 42.68], [-2.04, 1.45, 42.69], [-9.74, 1.45, 42.69], [-2.95, 0.05, 41.84], [-8.82, 0.06, 41.84], [-5.89, 1.44, 41.01], [-3.87, 1.44, 41.0], [-7.91, 1.45, 41.0], [-0.02, 0.04, 40.15], [-2.04, 0.06, 40.15], [-9.74, 0.06, 40.15], [-2.95, 1.45, 39.31], [-8.82, 1.45, 39.31], [-5.89, 2.83, 38.47], [-3.87, 2.83, 38.47], [-7.91, 2.84, 38.47], [-0.02, 1.43, 37.61], [-2.04, 1.45, 37.62], [-9.74, 1.45, 37.62], [-2.95, 0.05, 36.78], [-8.82, 0.06, 36.78], [-5.89, 1.44, 35.95], [-3.87, 1.45, 35.93], [-7.91, 1.45, 35.93], [-0.02, 0.05, 35.04], [-2.03, 0.06, 35.08], [-9.74, 0.06, 35.08], [-2.94, 1.45, 34.26], [-8.83, 1.45, 34.26], [-5.88, 2.84, 33.42], [-3.87, 2.82, 33.4], [-7.9, 2.83, 33.4], [-0.01, 1.44, 32.37], [-2.05, 1.44, 32.48], [-9.72, 1.45, 32.48], [-3.06, 0.03, 31.79], [-8.7, 0.03, 31.79], [-5.88, 1.42, 30.99], [-3.73, 1.39, 30.76], [-8.03, 1.4, 30.76]], "relaxed_positions_A": [[-5.87, 4.55, 7.83], [-7.82, 0.17, 7.09], [-7.82, 1.43, 9.21], [-5.86, 2.78, 9.36], [-5.86, 4.15, 11.31], [-7.82, 0.04, 11.25], [-7.82, 1.44, 13.24], [-5.87, 2.78, 13.24], [-5.87, 4.12, 15.19], [-7.82, 0.0, 15.19], [-7.82, 1.44, 17.15], [-5.87, 2.78, 17.15], [-5.87, 4.12, 19.11], [-7.82, 0.0, 19.11], [-7.82, 1.44, 21.06], [-5.87, 2.78, 21.06], [-5.87, 4.12, 23.02], [-7.82, 0.0, 23.02], [-7.83, 1.42, 25.01], [-5.87, 2.78, 24.95], [-5.87, 4.17, 26.87], [-7.87, 5.55, 27.01], [-7.98, 1.67, 28.78], [-5.88, 2.71, 28.64], [-1.96, 4.55, 7.83], [-3.91, 0.17, 7.09], [-3.91, 1.43, 9.21], [-1.95, 2.78, 9.36], [-1.95, 4.15, 11.31], [-3.91, 0.04, 11.25], [-3.91, 1.44, 13.24], [-1.96, 2.78, 13.24], [-1.96, 4.12, 15.19], [-3.91, 0.0, 15.19], [-3.91, 1.44, 17.15], [-1.96, 2.78, 17.15], [-1.96, 4.12, 19.11], [-3.91, 0.0, 19.11], [-3.91, 1.44, 21.06], [-1.96, 2.78, 21.06], [-1.96, 4.12, 23.02], [-3.91, 0.0, 23.02], [-3.91, 1.42, 25.01], [-1.97, 2.78, 24.97], [-1.96, 4.11, 26.92], [-3.88, 5.55, 27.01], [-3.77, 1.67, 28.78], [-1.84, 2.95, 28.98], [-9.78, 4.55, 7.83], [-11.74, 0.17, 7.09], [-11.73, 1.43, 9.21], [-9.78, 2.78, 9.36], [-9.78, 4.15, 11.31], [-11.73, 0.04, 11.25], [0.0, 1.44, 13.24], [-9.78, 2.78, 13.24], [-9.78, 4.12, 15.19], [0.0, 0.0, 15.19], [0.0, 1.44, 17.15], [-9.78, 2.78, 17.15], [-9.78, 4.12, 19.11], [0.0, 0.0, 19.11], [0.0, 1.44, 21.06], [-9.78, 2.78, 21.06], [-9.78, 4.12, 23.02], [0.0, 0.0, 23.02], [-0.0, 1.47, 24.93], [-9.78, 2.78, 24.97], [-9.79, 4.11, 26.92], [-0.01, 5.52, 26.85], [-0.01, 1.72, 28.42], [-9.91, 2.95, 28.98], [-0.02, 2.83, 50.53], [-2.09, 2.83, 50.32], [-9.69, 2.83, 50.32], [-2.78, 4.22, 49.42], [-8.99, 4.23, 49.42], [-5.89, 0.04, 48.71], [-3.86, 0.05, 48.67], [-7.92, 0.05, 48.68], [-0.02, 4.21, 47.83], [-2.03, 4.22, 47.72], [-9.74, 4.22, 47.72], [-2.97, 2.83, 46.92], [-8.8, 2.83, 46.92], [-5.88, 4.21, 46.13], [-3.88, 4.22, 46.08], [-7.89, 4.23, 46.09], [-0.02, 2.82, 45.26], [-2.04, 2.83, 45.24], [-9.73, 2.83, 45.24], [-2.95, 4.22, 44.4], [-8.82, 4.23, 44.4], [-5.88, 0.04, 43.56], [-3.86, 0.05, 43.55], [-7.9, 0.06, 43.56], [-0.02, 4.21, 42.7], [-2.04, 4.22, 42.71], [-9.73, 4.22, 42.71], [-2.95, 2.83, 41.86], [-8.82, 2.84, 41.87], [-5.88, 4.21, 41.03], [-3.86, 4.22, 41.02], [-7.9, 4.23, 41.02], [-0.02, 2.82, 40.17], [-2.04, 2.83, 40.17], [-9.73, 2.83, 40.17], [-2.95, 4.22, 39.33], [-8.82, 4.23, 39.33], [-5.88, 0.04, 38.5], [-3.86, 0.05, 38.49], [-7.9, 0.06, 38.49], [-0.02, 4.21, 37.63], [-2.04, 4.22, 37.64], [-9.73, 4.22, 37.64], [-2.95, 2.83, 36.8], [-8.82, 2.84, 36.8], [-5.88, 4.22, 35.95], [-3.86, 4.22, 35.95], [-7.91, 4.22, 35.95], [-0.02, 2.83, 35.03], [-2.03, 2.83, 35.1], [-9.74, 2.83, 35.1], [-2.93, 4.22, 34.27], [-8.84, 4.22, 34.27], [-5.88, 0.02, 33.38], [-3.86, 0.06, 33.46], [-7.9, 0.06, 33.47], [-0.01, 4.22, 32.4], [-2.01, 4.22, 32.56], [-9.75, 4.23, 32.56], [-3.0, 2.85, 31.72], [-8.76, 2.86, 31.73], [-5.88, 4.25, 30.63], [-3.8, 4.24, 30.94], [-7.96, 4.25, 30.94], [-0.02, 0.05, 50.53], [-2.09, 0.05, 50.32], [-9.69, 0.05, 50.32], [-2.78, 1.44, 49.42], [-8.99, 1.44, 49.42], [-5.89, 2.82, 48.71], [-3.86, 2.83, 48.67], [-7.92, 2.83, 48.68], [-0.02, 1.43, 47.83], [-2.03, 1.44, 47.72], [-9.74, 1.44, 47.72], [-2.97, 0.05, 46.92], [-8.8, 0.05, 46.92], [-5.88, 1.43, 46.13], [-3.88, 1.44, 46.08], [-7.89, 1.44, 46.09], [-0.02, 0.04, 45.26], [-2.04, 0.05, 45.24], [-9.73, 0.05, 45.24], [-2.95, 1.44, 44.4], [-8.82, 1.45, 44.4], [-5.88, 2.82, 43.56], [-3.86, 2.83, 43.55], [-7.9, 2.84, 43.56], [-0.02, 1.43, 42.7], [-2.04, 1.44, 42.71], [-9.73, 1.44, 42.71], [-2.95, 0.05, 41.86], [-8.82, 0.06, 41.87], [-5.88, 1.43, 41.03], [-3.86, 1.44, 41.02], [-7.9, 1.45, 41.02], [-0.02, 0.04, 40.17], [-2.04, 0.05, 40.17], [-9.73, 0.05, 40.17], [-2.95, 1.44, 39.33], [-8.82, 1.45, 39.33], [-5.88, 2.82, 38.5], [-3.86, 2.83, 38.49], [-7.9, 2.84, 38.49], [-0.02, 1.43, 37.63], [-2.04, 1.44, 37.64], [-9.73, 1.44, 37.64], [-2.95, 0.05, 36.8], [-8.82, 0.06, 36.8], [-5.88, 1.44, 35.94], [-3.86, 1.44, 35.95], [-7.91, 1.45, 35.95], [-0.02, 0.05, 35.03], [-2.03, 0.05, 35.11], [-9.74, 0.06, 35.11], [-2.93, 1.44, 34.27], [-8.83, 1.45, 34.28], [-5.88, 2.84, 33.39], [-3.86, 2.82, 33.42], [-7.91, 2.83, 33.42], [-0.01, 1.44, 32.38], [-2.04, 1.44, 32.52], [-9.73, 1.44, 32.52], [-3.06, 0.03, 31.81], [-8.7, 0.03, 31.81], [-5.88, 1.42, 30.97], [-3.68, 1.39, 30.77], [-8.08, 1.4, 30.77]], "largest_force_eV_per_A": 0.062}, "notes_on_the_results": {"warnings": ["In the slab of AgAlO₂, the elements' potentials have shifted from the bulk's by amounts that differ by 0.27 eV, and their mean places its edges."]}, "run_times": ["structure search with the learned potential PET-MAD and D3 (200 atoms): 465 s on 16 vCPUs (AMD EPYC).", "r²SCAN+rVV10 potentials and edges of a bulk crystal in our DFT code, 2 runs (4 to 8 atoms): 3 to 7 s each on 16 vCPUs (AMD EPYC, Intel Xeon).", "HSE06 band edges of a bulk crystal in our DFT code, 2 runs (4 to 8 atoms): 6 to 8 s each on 16 vCPUs (AMD EPYC).", "r²SCAN+rVV10 relaxation of a slab in our DFT code, 5 runs (72 to 200 atoms): 49 to 899 s each on 16 vCPUs (AMD EPYC, Intel Xeon).", "r²SCAN+rVV10 single point of a slab in our DFT code, 5 runs (72 to 200 atoms): 24 to 383 s each on 16 vCPUs (AMD EPYC, Intel Xeon)."]}